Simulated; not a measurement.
{"material": "Pm-3m ThRh₃(111) on C2/c Nb₂O₅(100)", "family": "metals on semiconductors and insulators", "design": {"substrate": "Nb2O5", "film": "ThRh3", "fit": 1}, "method": "One abrupt interface between two stoichiometric slabs in vacuum, at 0 K, with the film strained to the substrate. Indices are on the axes of each space group's standard setting. Each crystal was relaxed beforehand in r²SCAN+rVV10 in VASP. The learned potential PET-MAD ranked its faces and endings, and with D3 chose the arrangement, and but for magnetic metals and some other magnets set the film's thinning and inner displacements and each slab's far face, which DFT holds as they are. r²SCAN+rVV10 in our DFT code (PAW, 480 eV, dipole correction) relaxed up to 6 Å on each side of the interface, and the same atoms of each slab alone, for up to three pairs of endings. The values are those of the pair with the highest work of separation less the cost of its two cuts, which is the potential's less what the bare slabs gain in DFT. Band edges are those of the unstrained bulk crystals in HSE06, plus any spin–orbit shift from r²SCAN in VASP, lined up by the atoms' potentials in each slab's middle, and followed to the interface along any field there.", "check_against_measurements": {"summary": "The barriers were compared with published measurements on 249 pairs, whatever face was measured and with a pair's two barriers related by its measured gap, and were 0.45 eV off for electrons and 0.53 for holes (root mean square), with the largest misses on wide gaps. Their differences between two substrates under one metal beat predicting none, though for electrons only narrowly without the gaps of over 5 eV, but those between two metals on one substrate didn't: they were 0.44 eV off against 0.38, though 70% of those measured at 0.2 eV or more had the right sign. The works were compared with those of 62 pairs, mostly from liquid drops on ceramics or glass and then raised by 28% (the median by which the solid metals' calculated surface energies exceed their liquids' measured surface tensions), and were 0.76 J/m² too high on average, most of all on nitrides, SiC and diamond, and their differences were worse than predicting none (1.04 against 0.54 J/m²). The dipole is unchecked. Where two metals' barriers were calculated to differ by 0.65 eV or more, the measured difference was typically a third of that, so a ranking of metals is the calculation's, and may not hold in real contacts. The 25 electron barriers that were calculated at 0.6 eV or less, with 1.5 eV or more for holes, were 0.5 eV too low on average. About a fifth of the library was added after this comparison: most of its magnets, ordered alloys and semimetals, every crystal of over 24 atoms, and those with Pr, Nd or a noble gas. Eleven electron barriers with those metals, seven of them Cr's, were then 0.77 eV off, or 0.43 without Cr on BN, which was 2.2 eV too low. Three more were stopped unfinished.", "properties": {"electron barrier": {"bar": "missed, with an error in a change of substrate of 0.63 eV, against a bar of 0.40 and 1.31 for predicting no change", "least_change_taken_as_resolved": "0.65 eV"}, "hole barrier": {"bar": "missed, with an error in a change of substrate of 0.80 eV, against a bar of 0.40 and 1.71 for predicting no change", "least_change_taken_as_resolved": "0.8 eV"}}, "failed": {"a barrier's change between two metals on one substrate": "an error of 0.44 eV, against a bar of 0.40 and 0.38 for predicting no change", "work of separation": "an error in a change of 1.04 J/m², against a bar of 0.45 and 0.54 for predicting no change"}}, "known_limit": "Against measurements of liquid metals on crystals with a gap, this method's works of separation did worse than predicting no change. They are those of ideal, clean faces, and can be many times the measured ones, above all on diamond, SiC and nitrides. Our DFT code often warns that a k-mesh, which is shifted off Γ, lacks the crystal's symmetry. For 107 bulk crystals with that warning, the HSE06 gaps were within 0.1 eV of VASP's. Its effect on the slabs is untested.", "warnings": ["Nothing tests how far the two crystals would react in time, or whether this interface could be grown. Other faces, endings or oxygen contents can give very different values."], "caution": "Some of these results are doubtful; see the notes after them.", "substrate": {"formula": "Nb2O5", "space_group": "C2/c", "lattice_lengths_A": [12.77, 4.868, 5.545], "face": "(100)", "cells_in_the_ending": 1, "outer_planes_before_relaxing": "O₂, Nb₂ at 0.8 Å, O₂ at 1.2 Å, O₂ at 2.5 Å", "on_the_relaxed_bare_face": "each element's outermost atom lies at a depth of 0.0 Å for O and 0.8 Å for Nb", "hse06_gap_eV": 4.11, "r2scan_rvv10_gap_without_spin_orbit_coupling_eV": 3.09, "spin_orbit_coupling_included": true, "bare_ionisation_energy_eV": 8.83, "bare_electron_affinity_eV": 4.72}, "film": {"formula": "ThRh3", "space_group": "Pm-3m", "lattice_lengths_A": [4.095, 4.095, 4.095], "face": "(111)", "cells_in_the_ending": 1, "outer_planes_before_relaxing": "ThRh₃, ThRh₃ at 2.4 Å", "on_the_relaxed_bare_face": "each element's outermost atom lies at a depth of 0.0 Å for Th and 0.3 Å for Rh", "note": "The lattice lengths are the unstrained crystal's, and the bare levels the strained film's.", "bare_work_function_eV": 3.81}, "fit": "2 cells of ThRh₃(111) on 2 of Nb₂O₅(100), with [10-1] along [001], in 54.0 Å² and 124 atoms; the film is strained by −2.9% and −4.2% in the plane and +3.1% along its normal", "values": {"electron_barrier_eV": 0.45, "hole_barrier_eV": 3.66, "work_of_separation_J_per_m2": 1.61, "shortest_distance_across_A": 2.22, "interface_dipole_eV": -1.35}, "standard_errors": {}, "definitions": {"electron_barrier_eV": "The substrate's conduction edge less the Fermi level.", "hole_barrier_eV": "The Fermi level less the substrate's valence edge.", "work_of_separation_J_per_m2": "The energy to part the interface into two relaxed slabs, with the film still strained.", "shortest_distance_across_A": "The shortest distance between an atom of the substrate and one of the film.", "interface_dipole_eV": "How far joining raises the film's levels against the substrate's, from where a common vacuum level puts them."}, "search": ["the learned potential PET-MAD, with D3's dispersion, relaxed 32 placings, and has a work of separation of 1.76 J/m² for this one", "Nb₂O₅ ends, before relaxing and in one cell of its face, in O₂, Nb₂ at 0.8 Å, O₂ at 1.2 Å, O₂ at 2.5 Å", "ThRh₃ ends, before relaxing and in one cell of its face, in ThRh₃, ThRh₃ at 2.4 Å"], "other_endings": [], "bonding": "shortest distance across 2.22 Å (Rh–O, the film's atom first); contacts within 1.17 times their covalent radii and 0.7 Å of both atoms' shortest: Rh–O 5.6 per nm² at 2.22–2.27 Å, Th–O 7.4 per nm² at 2.36–2.61 Å, Rh–Nb 5.6 per nm² at 2.64–3.56 Å", "structure": {"cell_A": [[0.0, 5.545, 0.0], [-9.736, 0.0, 0.0], [0.0, 0.0, 43.2]], "symbols": "O O Nb Nb O O O O O O Nb Nb O O O O Nb Nb O O O O O O Nb Nb O O O O Nb Nb O O O O O O Nb Nb O O O O Nb Nb O O O O O O Nb Nb O O O O Nb Nb O O O O O O Nb Nb O O O O Nb Nb O O O O O O Nb Nb O O Th Rh Rh Rh Th Rh Rh Rh Th Rh Rh Rh Th Rh Rh Rh Th Rh Rh Rh Th Rh Rh Rh Th Rh Rh Rh Th Rh Rh Rh Th Rh Rh Rh Th Rh Rh Rh", "substrate_atoms": 84, "positions_from_the_learned_potential_A": [[-4.73, 5.12, 6.86], [-0.14, 2.35, 6.86], [-3.79, 3.54, 7.66], [-1.09, 0.77, 7.66], [-2.54, 2.12, 7.65], [-2.33, 4.9, 7.64], [-0.51, 0.87, 9.45], [-4.36, 3.64, 9.45], [-2.15, 2.78, 10.79], [-2.72, 0.01, 10.79], [-1.18, 1.32, 11.19], [-3.68, 4.09, 11.19], [-0.35, 4.97, 12.0], [-4.52, 2.2, 12.0], [-2.08, 1.14, 13.09], [-2.79, 3.91, 13.09], [-1.26, 4.81, 13.9], [-3.61, 2.03, 13.9], [-0.28, 3.34, 14.29], [-4.59, 0.57, 14.29], [-2.92, 2.5, 15.63], [-1.95, 5.27, 15.63], [-4.59, 4.43, 16.96], [-0.28, 1.66, 16.96], [-3.61, 2.97, 17.35], [-1.26, 0.19, 17.35], [-2.79, 1.09, 18.16], [-2.08, 3.86, 18.16], [-4.52, 2.83, 19.28], [-0.35, 0.06, 19.28], [-3.67, 0.88, 19.95], [-1.21, 3.66, 19.95], [-2.74, 4.98, 20.49], [-2.13, 2.21, 20.49], [-0.32, 4.22, 21.63], [-4.55, 1.45, 21.62], [-2.14, 0.6, 23.02], [-2.71, 3.37, 23.03], [-1.21, 4.42, 23.21], [-3.64, 1.65, 23.19], [-0.25, 2.94, 24.11], [-4.6, 0.16, 24.09], [-9.59, 5.12, 6.86], [-5.01, 2.35, 6.86], [-8.66, 3.54, 7.66], [-5.95, 0.77, 7.66], [-7.41, 2.12, 7.65], [-7.2, 4.9, 7.64], [-5.38, 0.87, 9.45], [-9.22, 3.64, 9.45], [-7.02, 2.78, 10.79], [-7.58, 0.01, 10.79], [-6.05, 1.32, 11.19], [-8.55, 4.09, 11.19], [-5.22, 4.97, 12.0], [-9.38, 2.2, 12.0], [-6.95, 1.14, 13.09], [-7.65, 3.91, 13.09], [-6.13, 4.81, 13.9], [-8.48, 2.03, 13.9], [-5.14, 3.34, 14.29], [-9.46, 0.57, 14.29], [-7.79, 2.5, 15.63], [-6.82, 5.27, 15.63], [-9.46, 4.43, 16.96], [-5.14, 1.66, 16.96], [-8.48, 2.97, 17.35], [-6.13, 0.19, 17.35], [-7.65, 1.09, 18.16], [-6.95, 3.86, 18.16], [-9.39, 2.77, 19.28], [-5.21, 5.54, 19.28], [-8.54, 0.91, 20.11], [-6.05, 3.69, 20.13], [-7.55, 5.01, 20.45], [-7.06, 2.24, 20.45], [-5.63, 4.04, 22.06], [-8.98, 1.28, 22.04], [-7.37, 5.45, 24.06], [-7.24, 2.69, 24.08], [-5.93, 4.2, 23.93], [-8.65, 1.42, 23.89], [-4.64, 2.74, 24.56], [-0.23, 5.53, 24.58], [-6.42, 3.81, 36.34], [-8.85, 2.4, 36.04], [-6.45, 1.04, 36.04], [-8.85, 5.21, 36.04], [-9.69, 3.81, 33.72], [-7.25, 5.18, 33.72], [-9.71, 1.04, 33.72], [-7.25, 2.44, 33.73], [-8.07, 1.04, 31.32], [-5.63, 2.42, 31.32], [-8.07, 3.81, 31.32], [-5.63, 5.19, 31.32], [-6.46, 3.82, 28.86], [-8.88, 2.42, 28.86], [-6.45, 1.04, 28.85], [-8.87, 5.18, 28.91], [-9.68, 3.81, 26.36], [-7.25, 5.33, 26.37], [-4.72, 3.83, 26.54], [-7.31, 2.49, 26.38], [-1.56, 1.04, 36.34], [-3.98, 5.18, 36.04], [-1.58, 3.81, 36.04], [-3.98, 2.44, 36.04], [-4.82, 1.04, 33.72], [-2.38, 2.41, 33.72], [-4.84, 3.81, 33.72], [-2.38, 5.21, 33.73], [-3.2, 3.81, 31.32], [-0.76, 5.19, 31.32], [-3.2, 1.04, 31.32], [-0.76, 2.42, 31.32], [-1.58, 1.04, 28.96], [-4.05, 5.19, 28.89], [-1.56, 3.81, 28.96], [-4.04, 2.4, 28.96], [-4.84, 1.04, 26.36], [-2.41, 2.43, 26.68], [-9.69, 1.05, 26.56], [-2.37, 5.19, 26.67]], "relaxed_positions_A": [[-4.73, 5.12, 6.86], [-0.14, 2.35, 6.86], [-3.79, 3.54, 7.66], [-1.09, 0.77, 7.66], [-2.54, 2.12, 7.65], [-2.33, 4.9, 7.64], [-0.51, 0.87, 9.45], [-4.36, 3.64, 9.45], [-2.15, 2.78, 10.79], [-2.72, 0.01, 10.79], [-1.18, 1.32, 11.19], [-3.68, 4.09, 11.19], [-0.35, 4.97, 12.0], [-4.52, 2.2, 12.0], [-2.08, 1.14, 13.09], [-2.79, 3.91, 13.09], [-1.26, 4.81, 13.9], [-3.61, 2.03, 13.9], [-0.28, 3.34, 14.29], [-4.59, 0.57, 14.29], [-2.92, 2.5, 15.63], [-1.95, 5.27, 15.63], [-4.59, 4.43, 16.96], [-0.28, 1.66, 16.96], [-3.61, 2.97, 17.35], [-1.26, 0.19, 17.35], [-2.79, 1.09, 18.16], [-2.08, 3.86, 18.16], [-4.49, 2.81, 19.28], [-0.35, 0.06, 19.25], [-3.7, 0.92, 19.96], [-1.19, 3.69, 20.0], [-2.72, 5.02, 20.47], [-2.14, 2.24, 20.5], [-0.4, 4.27, 21.7], [-4.55, 1.4, 21.63], [-2.23, 0.59, 23.24], [-2.75, 3.37, 23.04], [-1.26, 4.41, 23.32], [-3.72, 1.68, 23.25], [-0.31, 2.98, 24.19], [-4.72, 0.22, 24.16], [-9.59, 5.12, 6.86], [-5.01, 2.35, 6.86], [-8.66, 3.54, 7.66], [-5.95, 0.77, 7.66], [-7.41, 2.12, 7.65], [-7.2, 4.9, 7.64], [-5.38, 0.87, 9.45], [-9.22, 3.64, 9.45], [-7.02, 2.78, 10.79], [-7.58, 0.01, 10.79], [-6.05, 1.32, 11.19], [-8.55, 4.09, 11.19], [-5.22, 4.97, 12.0], [-9.38, 2.2, 12.0], [-6.95, 1.14, 13.09], [-7.65, 3.91, 13.09], [-6.13, 4.81, 13.9], [-8.48, 2.03, 13.9], [-5.14, 3.34, 14.29], [-9.46, 0.57, 14.29], [-7.79, 2.5, 15.63], [-6.82, 5.27, 15.63], [-9.46, 4.43, 16.96], [-5.14, 1.66, 16.96], [-8.48, 2.97, 17.35], [-6.13, 0.19, 17.35], [-7.65, 1.09, 18.16], [-6.95, 3.86, 18.16], [-9.41, 2.8, 19.25], [-5.22, 5.53, 19.28], [-8.53, 0.95, 20.09], [-6.01, 3.72, 20.28], [-7.57, 5.02, 20.48], [-7.07, 2.24, 20.47], [-5.55, 3.98, 22.02], [-9.2, 1.43, 21.88], [-7.37, 5.56, 23.43], [-7.37, 2.76, 24.16], [-6.05, 4.27, 24.26], [-8.59, 1.34, 23.66], [-4.68, 2.8, 24.59], [-0.08, 5.64, 24.56], [-6.35, 3.79, 36.4], [-8.78, 2.39, 36.1], [-6.38, 1.02, 36.1], [-8.78, 5.2, 36.1], [-9.62, 3.79, 33.78], [-7.17, 5.16, 33.78], [-9.64, 1.02, 33.78], [-7.18, 2.42, 33.79], [-7.99, 1.02, 31.38], [-5.56, 2.4, 31.38], [-7.99, 3.8, 31.38], [-5.56, 5.18, 31.38], [-6.38, 3.79, 28.93], [-8.81, 2.39, 28.9], [-6.39, 1.03, 28.92], [-8.8, 5.17, 28.96], [-9.55, 3.76, 26.36], [-7.1, 5.21, 26.49], [-4.61, 3.84, 26.6], [-7.15, 2.4, 26.39], [-1.48, 1.02, 36.4], [-3.91, 5.16, 36.1], [-1.51, 3.79, 36.1], [-3.91, 2.42, 36.1], [-4.75, 1.02, 33.78], [-2.3, 2.39, 33.78], [-4.77, 3.79, 33.78], [-2.31, 5.19, 33.79], [-3.13, 3.8, 31.38], [-0.69, 5.18, 31.38], [-3.13, 1.03, 31.38], [-0.69, 2.41, 31.38], [-1.51, 1.02, 28.97], [-3.98, 5.19, 28.97], [-1.48, 3.79, 28.98], [-3.95, 2.4, 29.01], [-4.73, 1.05, 26.43], [-2.3, 2.38, 26.65], [-9.54, 0.97, 26.58], [-2.25, 5.15, 26.66]], "largest_force_eV_per_A": 0.079}, "notes_on_the_results": {"warnings": ["Alone, the slab of Nb₂O₅ has states deep in its gap, as a face that isn't fully reconstructed does. Its bare levels, the dipole and the work may therefore be far from a real surface's, and so may the line-up where the crystals hardly bond."]}, "run_times": ["structure search with the learned potential PET-MAD and D3 (124 atoms): 358 s on 16 vCPUs (AMD EPYC).", "r²SCAN+rVV10 potentials and edges of a bulk crystal in our DFT code (14 atoms): 8 s on 16 vCPUs (Intel Xeon).", "HSE06 band edges of a bulk crystal in our DFT code (14 atoms): 19 s on 16 vCPUs (Intel Xeon).", "r²SCAN+rVV10 relaxation of a slab in our DFT code, 3 runs (40 to 124 atoms): 41 to 492 s each on 16 vCPUs (AMD EPYC, Intel Xeon).", "r²SCAN+rVV10 single point of a slab in our DFT code, 3 runs (40 to 124 atoms): 106 to 321 s each on 16 vCPUs (Intel Xeon)."]}